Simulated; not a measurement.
{"formula": "Zr4SiSb7", "space_group": "Pm", "property": "Bader charges", "method": {"name": "r²SCAN, with Bader's analysis of the density", "program": "our DFT code", "known_error": "In our tests on over 100 crystals, our DFT code's and VASP's mean charges of an element differed by 0.01 e in the median, and by about 0.3 e at most, in perchlorates, where our DFT code's match a calculation with all the electrons."}, "notes": ["Sites are numbered by element in the order of the structure's list, and are given only where an element's atoms differ by 0.05 e or more.", "A Bader charge is not an oxidation state: in a salt it's usually smaller, and in an alloy it also counts how the atoms share the space.", "Our own script averages the atoms' charges, and gives any maximum of the density on a bond between two like atoms of a non-metal or metalloid to those atoms.", "Electrons between the atoms, as in an electride, count as an atom's unless the density has a maximum there.", "The values leave out spin–orbit coupling."], "structure": {"cell": {"a": 7.312, "b": 3.961, "c": 9.653, "beta": 90.64}, "sites": [["Zr", "1a", 0, 0, 0], ["Zr", "1a", 0.4893, 0, 0.1702], ["Zr", "1b", 0.016, 0.5, 0.5065], ["Zr", "1b", 0.5163, 0.5, 0.6833], ["Si", "1a", 0.389, 0, 0.8851], ["Sb", "1a", 0.3249, 0, 0.4914], ["Sb", "1a", 0.8313, 0, 0.6983], ["Sb", "1a", 0.8845, 0, 0.2937], ["Sb", "1b", 0.1502, 0.5, 0.8039], ["Sb", "1b", 0.183, 0.5, 0.191], ["Sb", "1b", 0.6208, 0.5, 0.3853], ["Sb", "1b", 0.6692, 0.5, 0.9793]], "relaxed_in": "r²SCAN", "starting_structure": "a guess, made by putting other elements into another crystal's structure, and relaxing or resizing it with learned potentials"}, "values": {"mean_charges_e": {"Zr": 1.46, "Si": -0.57, "Sb": -0.75}, "charges_of_unlike_sites_e": {"Sb1": -0.87, "Sb2": -0.92, "Sb3": -0.55, "Sb4": -0.64, "Sb5": -0.89, "Sb6": -0.53, "Sb7": -0.88}, "mean_basin_volumes_Å3": {"Zr": 15.5, "Si": 20.7, "Sb": 28.1}}, "ground_state": {"method": "r²SCAN", "program": "our DFT code", "energy_above_hull_meV_per_atom": 13, "magnetic_order": "none"}, "run_times": {"this_property": ["Our DFT code, r²SCAN single point with Bader charges (12 atoms, 320 k-points): 24 s on 16 vCPUs (AMD EPYC)."]}}